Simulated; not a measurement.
{"material": "C2/m Al₂O₃(100) on P-4m2 InGaP₂(001) [zincblende (100)]", "family": "junctions of semiconductors and insulators", "design": {"substrate": "InGaP2", "film": "Al2O3 C2/m", "fit": 1}, "method": "One abrupt interface between two stoichiometric slabs in vacuum, at 0 K, with the film strained to the substrate. Indices are on the axes of each space group's standard setting. Each crystal was relaxed beforehand in r²SCAN+rVV10 in VASP. The learned potential PET-MAD ranked its faces and endings, and with D3 chose the arrangement, and but for magnetic metals and some other magnets set the film's thinning and inner displacements and each slab's far face, which DFT holds as they are. r²SCAN+rVV10 in our DFT code (PAW, 480 eV, dipole correction) relaxed up to 6 Å on each side of the interface, and the same atoms of each slab alone, for up to three pairs of endings. The values are those of the pair with the highest work of separation less the cost of its two cuts, which is the potential's less what the bare slabs gain in DFT. Band edges are those of the unstrained bulk crystals in HSE06, plus any spin–orbit shift from r²SCAN in VASP, lined up by the atoms' potentials in each slab's middle, and followed to the interface along any field there.", "check_against_measurements": {"summary": "The valence offsets were compared with published measurements on 103 pairs, whatever face was measured, and the conduction offsets on 40, many of them derived from measured gaps. They were 0.91 and 0.93 eV off (root mean square). Half of the valence offsets were within 0.38 eV, but 19 missed by over 1 eV, and the worst by 3.9 eV. Sorted afterwards, those with a face that is said to be made neutral by a partly filled plane, or with a warning of a field, did no better than predicting no change, and those with a gap of over 6 eV were about 1.2 eV off. The work and the dipole are unchecked. About a fifth of the library was added after this comparison: most of its magnets, ordered alloys and semimetals, every crystal of over 24 atoms, and those with Pr, Nd or a noble gas.", "properties": {"valence offset": {"bar": "missed, with a mean error in a change of 0.92 eV, against a bar of 0.35 and 1.76 for predicting no change", "least_change_taken_as_resolved": "0.95 eV"}, "conduction offset": {"bar": "missed, with a mean error in a change of 0.70 eV, against a bar of 0.35 and 1.42 for predicting no change", "least_change_taken_as_resolved": "0.95 eV"}}}, "warnings": ["Under this face, InGaP₂'s ordered cell has planes with unlike shares of In and Ga, where a random alloy's are alike. So its bare levels and the values belong to this ordering and ending, and needn't be the alloy's.", "InGaP₂ is a small ordered cell, which stands for a crystal whose mixed atoms are usually disordered. Its gap and band edges may differ from a random one's by a few tenths of an eV.", "Nothing tests how far the two crystals would react in time, or whether this interface could be grown. Other faces, endings or oxygen contents can give very different values."], "caution": "Some of these results are doubtful; see the notes after them.", "substrate": {"formula": "InGaP2", "space_group": "P-4m2", "lattice_lengths_A": [3.985, 3.985, 5.709], "face": "(001)", "cells_in_the_ending": 2, "outer_planes_before_relaxing": "Ga, P₂ at 1.3 Å, In₂ at 2.9 Å", "on_the_relaxed_bare_face": "each element's outermost atom lies at a depth of 0.0 Å for Ga, 0.1 Å for P and 1.7 Å for In", "hse06_gap_eV": 1.78, "r2scan_rvv10_gap_without_spin_orbit_coupling_eV": 1.39, "spin_orbit_coupling_included": true, "bare_ionisation_energy_eV": 5.33, "bare_electron_affinity_eV": 3.55}, "film": {"formula": "Al2O3", "space_group": "C2/m", "lattice_lengths_A": [11.754, 2.903, 5.61], "face": "(100)", "cells_in_the_ending": 1, "outer_planes_before_relaxing": "AlO₂, Al at 0.9 Å, O₂ at 2.0 Å", "on_the_relaxed_bare_face": "each element's outermost atom lies at a depth of 0.0 Å for O and 0.3 Å for Al", "note": "The lattice lengths are the unstrained crystal's, and the bare levels the strained film's.", "hse06_gap_eV": 6.64, "r2scan_rvv10_gap_without_spin_orbit_coupling_eV": 5.57, "spin_orbit_coupling_included": false, "bare_ionisation_energy_eV": 7.99, "bare_electron_affinity_eV": 1.35}, "fit": "2 cells of Al₂O₃(100) on 2 of InGaP₂(001), with [010] along [110], in 31.8 Å² and 112 atoms; the film is strained by +0.4% and −2.9% in the plane and +1.2% along its normal", "values": {"valence_offset_eV": -3.56, "conduction_offset_eV": 1.3, "work_of_separation_J_per_m2": 0.5, "shortest_distance_across_A": 2.13, "interface_dipole_eV": -0.9, "alignment": "straddling (type I), with the lower conduction edge in InGaP₂ and the higher valence edge in InGaP₂"}, "standard_errors": {}, "definitions": {"valence_offset_eV": "The film's valence edge less the substrate's.", "conduction_offset_eV": "The film's conduction edge less the substrate's.", "work_of_separation_J_per_m2": "The energy to part the interface into two relaxed slabs, with the film still strained.", "shortest_distance_across_A": "The shortest distance between an atom of the substrate and one of the film.", "interface_dipole_eV": "How far joining raises the film's levels against the substrate's, from where a common vacuum level puts them."}, "search": ["the learned potential PET-MAD, with D3's dispersion, relaxed 32 placings of 2 pairs of endings, and has a work of separation of 0.55 J/m² for this one", "InGaP₂(001) is made neutral by a partly filled outer plane, and ends, before relaxing and in 2 cells of its face, in Ga, P₂ at 1.3 Å, In₂ at 2.9 Å", "Al₂O₃ ends, before relaxing and in one cell of its face, in AlO₂, Al at 0.9 Å, O₂ at 2.0 Å", "InGaP₂'s indices are on its ordered cell's axes, and its (001) is the (100) face of its parent zincblende"], "other_endings": ["in the same DFT with InGaP₂ ending in In, P₂ at 1.5 Å, Ga₂ at 2.9 Å, which ranks 0.07 J/m² behind: valence offset −3.66 eV, conduction offset +1.20 eV, dipole −0.57 eV and work of separation 0.50 J/m², with a bare ionisation energy of 4.90 eV for InGaP₂ and O–In nearest across (its joined cell's furthest atom, of In, moved 0.98 Å)"], "bonding": "shortest distance across 2.13 Å (O–Ga, the film's atom first); contacts within 1.17 times their covalent radii and 0.7 Å of both atoms' shortest: O–Ga 3.1 per nm² at 2.13 Å", "structure": {"cell_A": [[3.985, 3.985, 0.0], [-3.985, 3.985, 0.0], [0.0, 0.0, 57.6]], "symbols": "Ga P P In In P P Ga Ga P P In In P P Ga Ga P P In In P P Ga Ga P P In In P P Ga O O Al Al O O Al Al O O O O Al Al O O Al Al O O O O Al Al O O Al Al O O O O Al Al O O Al Al O O O O Al Al O O Al Al O O O O Al Al O O Al Al O O O O Al Al O O Al Al O O O O Al Al O O Al Al O O", "substrate_atoms": 32, "positions_from_the_learned_potential_A": [[-1.99, 5.98, 6.62], [1.99, 4.18, 6.71], [-1.99, 3.79, 6.71], [-0.0, 7.97, 8.35], [-0.0, 3.98, 8.35], [0.0, 5.97, 9.91], [-0.0, 1.99, 9.91], [1.99, 1.99, 11.2], [-1.99, 1.99, 11.2], [1.99, 3.98, 12.51], [-1.99, 3.98, 12.51], [0.0, 0.0, 14.06], [0.0, 3.98, 14.06], [0.0, 5.98, 15.61], [0.0, 1.99, 15.61], [1.99, 1.99, 16.91], [-1.99, 1.99, 16.91], [1.99, 3.98, 18.22], [-1.99, 3.98, 18.22], [0.0, 0.0, 19.77], [0.0, 3.98, 19.77], [0.0, 5.98, 21.32], [0.0, 1.99, 21.32], [1.99, 1.99, 22.62], [-1.99, 1.99, 22.62], [1.99, 3.99, 23.91], [-1.98, 3.98, 23.91], [0.0, 7.95, 25.46], [0.01, 4.0, 25.49], [-0.26, 5.99, 27.03], [0.12, 1.97, 27.07], [1.91, 5.98, 27.55], [-0.08, 2.06, 50.98], [-1.83, 3.8, 50.95], [0.04, 3.92, 50.71], [-2.95, 4.93, 50.13], [-1.97, 5.93, 49.08], [0.07, 3.9, 48.89], [-0.96, 2.93, 47.88], [-1.9, 5.87, 47.2], [-2.06, 4.03, 47.1], [0.13, 1.84, 46.99], [1.97, 2.0, 45.23], [2.16, 5.8, 45.1], [0.01, 1.96, 45.05], [-0.93, 4.91, 44.29], [-1.97, 3.95, 43.27], [0.1, 1.87, 43.19], [1.06, 2.9, 42.17], [-1.88, 3.85, 41.41], [-0.03, 4.0, 41.36], [0.15, 7.81, 41.23], [-2.0, 3.97, 39.46], [0.18, 1.8, 39.33], [-1.96, 5.93, 39.28], [-0.92, 2.9, 38.52], [0.04, 3.93, 37.5], [-1.87, 5.84, 37.42], [-2.91, 4.88, 36.4], [0.13, 3.84, 35.63], [-0.02, 1.99, 35.59], [-1.83, 3.81, 35.45], [0.01, 3.96, 33.68], [0.21, 7.75, 33.57], [-1.94, 3.91, 33.51], [1.08, 2.86, 32.77], [0.06, 1.9, 31.73], [-1.86, 3.83, 31.61], [1.06, 6.88, 30.6], [0.17, 1.88, 29.84], [3.93, 4.0, 29.77], [2.13, 5.78, 29.6], [1.91, 4.05, 50.98], [0.17, 5.79, 50.95], [2.04, 5.91, 50.71], [-0.96, 6.92, 50.13], [0.03, 7.93, 49.08], [2.06, 5.89, 48.89], [1.03, 4.93, 47.88], [0.09, 7.86, 47.2], [-0.07, 6.02, 47.1], [2.13, 3.83, 46.99], [3.96, 3.99, 45.23], [0.16, 3.81, 45.1], [2.01, 3.95, 45.05], [1.06, 6.9, 44.29], [0.03, 5.94, 43.27], [2.09, 3.86, 43.19], [3.05, 4.89, 42.17], [0.11, 5.85, 41.41], [1.96, 5.99, 41.36], [-1.84, 5.82, 41.23], [-0.0, 5.96, 39.46], [2.17, 3.79, 39.33], [0.03, 7.92, 39.28], [1.08, 4.89, 38.52], [2.04, 5.92, 37.5], [0.12, 7.83, 37.42], [-0.92, 6.87, 36.4], [2.12, 5.83, 35.63], [1.97, 3.99, 35.59], [0.17, 5.8, 35.45], [2.01, 5.96, 33.69], [-1.79, 5.75, 33.56], [0.05, 5.91, 33.52], [-0.88, 0.9, 32.8], [2.06, 3.92, 31.8], [0.14, 5.83, 31.63], [-0.86, 4.83, 30.59], [2.1, 3.81, 30.01], [-1.97, 5.96, 29.81], [0.26, 3.75, 29.74]], "relaxed_positions_A": [[-1.99, 5.98, 6.62], [1.99, 4.18, 6.71], [-1.99, 3.79, 6.71], [-0.0, 7.97, 8.35], [-0.0, 3.98, 8.35], [0.0, 5.97, 9.91], [-0.0, 1.99, 9.91], [1.99, 1.99, 11.2], [-1.99, 1.99, 11.2], [1.99, 3.98, 12.51], [-1.99, 3.98, 12.51], [0.0, 0.0, 14.06], [0.0, 3.98, 14.06], [0.0, 5.98, 15.61], [0.0, 1.99, 15.61], [1.99, 1.99, 16.91], [-1.99, 1.99, 16.91], [1.99, 3.98, 18.22], [-1.99, 3.98, 18.22], [0.0, 0.0, 19.77], [0.0, 3.98, 19.77], [0.0, 5.98, 21.32], [0.0, 1.99, 21.32], [1.99, 1.99, 22.62], [-1.99, 1.99, 22.62], [1.99, 3.98, 23.92], [-1.98, 3.98, 23.93], [0.0, 7.94, 25.47], [0.01, 4.0, 25.49], [-0.26, 5.98, 27.07], [0.11, 1.97, 27.09], [1.91, 5.99, 27.52], [-0.09, 2.07, 51.01], [-1.83, 3.81, 50.98], [0.04, 3.93, 50.74], [-2.96, 4.94, 50.16], [-1.97, 5.95, 49.11], [0.06, 3.92, 48.92], [-0.97, 2.95, 47.91], [-1.91, 5.88, 47.23], [-2.07, 4.05, 47.12], [0.12, 1.85, 47.02], [1.96, 2.01, 45.26], [2.15, 5.81, 45.13], [0.01, 1.97, 45.08], [-0.94, 4.92, 44.32], [-1.97, 3.96, 43.3], [0.09, 1.88, 43.22], [1.05, 2.91, 42.2], [-1.89, 3.87, 41.43], [-0.04, 4.01, 41.39], [0.14, 7.82, 41.25], [-2.01, 3.98, 39.49], [0.17, 1.81, 39.36], [-1.97, 5.94, 39.31], [-0.92, 2.91, 38.55], [0.04, 3.94, 37.52], [-1.88, 5.85, 37.45], [-2.92, 4.89, 36.43], [0.12, 3.85, 35.66], [-0.03, 2.01, 35.61], [-1.83, 3.82, 35.48], [0.0, 3.97, 33.71], [0.2, 7.77, 33.59], [-1.94, 3.93, 33.52], [1.08, 2.87, 32.78], [0.05, 1.92, 31.75], [-1.87, 3.84, 31.64], [1.06, 6.89, 30.62], [0.15, 1.89, 29.85], [3.93, 4.01, 29.8], [2.14, 5.79, 29.63], [1.9, 4.06, 51.01], [0.16, 5.81, 50.98], [2.03, 5.93, 50.74], [-0.97, 6.93, 50.16], [0.02, 7.94, 49.11], [2.05, 5.91, 48.92], [1.03, 4.94, 47.91], [0.08, 7.87, 47.23], [-0.07, 6.04, 47.12], [2.12, 3.85, 47.02], [3.96, 4.0, 45.26], [0.16, 3.82, 45.13], [2.0, 3.97, 45.08], [1.05, 6.91, 44.32], [0.02, 5.95, 43.3], [2.09, 3.87, 43.22], [3.04, 4.91, 42.2], [0.11, 5.86, 41.43], [1.95, 6.01, 41.39], [-1.85, 5.83, 41.25], [-0.01, 5.98, 39.49], [2.16, 3.8, 39.36], [0.02, 7.93, 39.31], [1.07, 4.9, 38.55], [2.03, 5.94, 37.52], [0.11, 7.84, 37.45], [-0.92, 6.88, 36.43], [2.11, 5.84, 35.66], [1.97, 4.0, 35.61], [0.16, 5.81, 35.48], [2.0, 5.97, 33.72], [-1.8, 5.77, 33.58], [0.04, 5.92, 33.53], [-0.89, 0.91, 32.81], [2.06, 3.93, 31.82], [0.13, 5.85, 31.65], [-0.87, 4.85, 30.61], [2.09, 3.83, 30.03], [-1.98, 5.98, 29.84], [0.25, 3.77, 29.76]], "largest_force_eV_per_A": 0.039}, "notes_on_the_results": {"known_limit": "Our DFT code often warns that a k-mesh, which is shifted off Γ, lacks the crystal's symmetry. For 107 bulk crystals with that warning, the HSE06 gaps were within 0.1 eV of VASP's. Its effect on the slabs is untested. ", "warnings": ["InGaP₂'s bare levels, and so the dipole, are those of its partly filled plane, and may be far from a real surface's. So may the line-up, where the crystals hardly bond."]}, "run_times": ["structure search with the learned potential PET-MAD and D3 (112 atoms): 194 s on 16 vCPUs (Intel Xeon).", "r²SCAN+rVV10 potentials and edges of a bulk crystal in our DFT code, 2 runs (4 to 10 atoms): 5 s each on 16 vCPUs (AMD EPYC, Intel Xeon).", "HSE06 band edges of a bulk crystal in our DFT code, 2 runs (4 to 10 atoms): 8 to 27 s each on 16 vCPUs (AMD EPYC, Intel Xeon).", "r²SCAN+rVV10 relaxation of a slab in our DFT code, 5 runs (32 to 112 atoms): 33 to 628 s each on 16 vCPUs (AMD EPYC, Intel Xeon).", "r²SCAN+rVV10 single point of a slab in our DFT code, 5 runs (32 to 112 atoms): 16 to 137 s each on 16 vCPUs (AMD EPYC)."]}